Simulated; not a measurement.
{"formula": "FrZnCmTe3", "space_group": "Cmcm", "property": "magnetic ground state among collinear orders", "method": {"name": "r²SCAN+rVV10", "program": "dft", "known_error": "On compounds of Ce, Yb and the actinides in our tests, it told rightly whether a magnet has a net moment or is an antiferromagnet in 29 of 41, and gave moments to 30 of 43 that have no magnetic order."}, "notes": ["The moments are spins alone, and a site's is that within a sphere whose radius is about 0.4 of its atom's shortest bond.", "The values with spin–orbit coupling rest on a further run, with no atom moved and the spins started along c. All the others leave it out.", "Nearly all the compounds of Cm and Fr from which the hull is built are copies of like elements' compounds, so a missing competing phase is likelier than usual.", "The gap in r²SCAN+rVV10 is typically 20 to 30% too narrow, by our tests.", "With spin–orbit coupling a gap in r²SCAN+rVV10 is usually too narrow, so it needn't be nearer the real one than the gap without."], "caution": "Some of these results are doubtful; see the notes after them.", "values": {"magnetic_order": "antiferromagnetic", "kind_of_order_is_decided_in_this_method": true, "net_moment_μB_per_formula_unit": 0.0, "site_moments_μB": {"Cm": [6.81, -6.81]}, "with_spin_orbit": {"sizes_of_spin_moments_μB": {"Cm": 6.65}}, "without_it_on_the_same_k_points": {"sizes_of_spin_moments_μB": {"Cm": 6.81}}, "list_of_orders": [{"order": "the ground state's order (spins opposed in all of the Cm–Cm pairs at 4.44 Å, all at 5.91 Å and half at 8.81 Å)", "energy_meV_per_magnetic_atom": -6.7}, {"order": "spins opposed in all of the Cm–Cm pairs at 4.44 Å, half at 5.91 Å and half at 8.81 Å", "energy_meV_per_magnetic_atom": -4.5}, {"order": "spins opposed in all of the Cm–Cm pairs at 4.44 Å, none at 5.91 Å and half at 8.81 Å", "energy_meV_per_magnetic_atom": -3.6}, {"order": "spins opposed in none of the Cm–Cm pairs at 4.44 Å, all at 5.91 Å and none at 8.81 Å", "energy_meV_per_magnetic_atom": -2.8}, {"order": "parallel spins", "energy_meV_per_magnetic_atom": 0}]}, "structure": {"cell": {"a": 4.439, "b": 17.046, "c": 11.816}, "sites": [["Fr", "4c", 0, 0.2579, 0.25], ["Zn", "4c", 0, 0.5408, 0.25], ["Cm", "4a", 0, 0, 0], ["Te", "4c", 0, 0.9443, 0.25], ["Te", "8f", 0, 0.3775, 0.5602]], "relaxed_in": "r²SCAN+rVV10", "starting_structure": "a guess, made by putting other elements into another crystal's structure, with its cell estimated from like compounds, by learned potentials and a fit to DFT's volumes"}, "ground_state": {"method": "r²SCAN+rVV10", "program": "dft", "energy_above_hull_meV_per_atom": 0}, "notes_on_the_results": {"notes": ["By their coarse meshes of k-points, the list's energies can be several meV off.", "Spins are opposed in all of the Cm–Cm pairs at 4.44 Å and in all at 5.91 Å. The spins form alternating (112) layers, 3.5 Å apart. The pairs that Te bridges at over 140° are Cm–Te–Cm at 5.91 Å (144°), all opposed.", "This is the lowest state found from nine collinear starts. The list's distances and energies, per Cm, are from rougher runs with fewer k-points, on the structure relaxed from parallel spins. With the two compared states relaxed and with the full k-points, this state lies 4.6 meV per Cm below parallel spins. The list leaves out further states, from −2.8 up.", "The ground state's band edges weren't searched for again with spin–orbit coupling, so its gap with that may be too wide."]}}